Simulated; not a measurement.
{"step": "CHCCHCC* → CHCCCC* + H*", "face": "RuAl(110)", "method": "r²SCAN+rVV10 single points in two plane-wave PAW programs, our DFT code and VASP 6.6.1 (at 600 eV, mostly on its GW or hard potentials, with real-space projectors and from a rough start in RPBE), on a saddle and the minima on its two sides, as rev-vdW-DF2 made them from a learned potential's path. They share the slab of 64 atoms, the k-mesh and the smearing. Both values are without spin, so that they can be compared. rev-vdW-DF2 found no moment at the saddle, though r²SCAN may have a lower, magnetic state. The minima needn't be the lowest states of the reactants and products, and a star marks what is adsorbed. This tests the programs, and says nothing of the functional's own error.", "bonded": {"before": "C to 1 Al and 2 Ru (×3); C to 1 Al and 1 Ru; C to 1 Ru", "top": "C to 1 Al and 2 Ru (×3); C to 1 Al and 1 Ru (×2); H to 1 Ru", "after": "C to 1 Al and 2 Ru (×3); C to 1 Al and 1 Ru (×2); H to 1 Al and 2 Ru"}, "top_above_the_minimum_before_it_eV": {"our DFT code": 1.492, "VASP": 1.489, "difference": "0.003 eV, 0.2% of their mean size"}, "top_above_the_minimum_after_it_eV": {"our DFT code": 0.658, "VASP": 0.654, "difference": "0.004 eV, 0.6% of their mean size"}, "run_times": ["r²SCAN+rVV10 single point on a slab in our DFT code, with a search for lower electronic states, 3 runs (71 atoms): 140 to 282 s each on 16 vCPUs (Intel Xeon)."]}